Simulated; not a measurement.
{"formula": "K3IrO5", "space_group": "P3_121", "property": "magnetic ground state among collinear orders", "method": {"name": "r²SCAN", "program": "The DFT code, and the DFT code for spin–orbit coupling, in r²SCAN's locally collinear form", "known_error": "On insulators without a U in our tests, it told rightly whether a magnet has a net moment or is an antiferromagnet in 124 of 135, missed measured ordered moments by 0.4 μB on average, and gave an order to 9 of 22 that really have none. Its competing phases and elements may have used any of our builds. Put on one zero, their energies agreed within 0.13 meV per atom in nine of ten, but about one magnetic run in fifty ended in another state."}, "notes": ["The moments are spins alone, and a site's is that within a sphere whose radius is about 0.4 of its atom's shortest bond. That holds only a third to three quarters of a 4d or 5d ion's spin.", "A label such as O1 counts that element's sites, in the structure's order.", "The values with spin–orbit coupling rest on a further run, with no atom moved and the spins started along c. All the others leave it out.", "The magnetic orders were compared without spin–orbit coupling, which is strong on Ir, and can change which is lowest."], "caution": "Some of these results are doubtful; see the notes after them.", "structure": {"cell": {"a": 6.1, "c": 14.479}, "sites": [["K", "3a", 0.2815, 0, "1/3"], ["K", "6c", 0.0883, 0.3739, 0.9162], ["Ir", "3b", 0.3807, 0, "5/6"], ["O", "3b", 0.6767, 0, "5/6"], ["O", "6c", 0.1538, 0.8473, 0.9245], ["O", "6c", 0.2249, 0.6946, 0.7646]], "relaxed_in": "r²SCAN", "starting_structure": "a guess, made by putting other elements into another crystal's structure, and relaxing or resizing it with learned potentials"}, "values": {"magnetic_order": "antiferromagnetic", "kind_of_order_is_decided_in_this_method": true, "net_moment_μB_per_formula_unit": 0.0, "site_moments_μB": {"Ir": [0.61, -0.61], "O1": [0.05, -0.05], "O2": [0.04, -0.04], "O3": [0.35, -0.35]}, "with_spin_orbit": {"sizes_of_spin_moments_μB": {"Ir": 0.58, "O": {"from": 0.04, "to": 0.35}}}, "without_it_on_the_same_k_points": {"sizes_of_spin_moments_μB": {"Ir": 0.61, "O": {"from": 0.04, "to": 0.36}}}, "list_of_orders": [{"order": "the ground state's order (spins opposed in 2/3 of the Ir–Ir pairs at 5.85 Å, 2/3 at 6.10 Å and 2/3 at 6.28 Å)", "energy_meV_per_magnetic_atom": -7.6}, {"order": "spins opposed in 1/3 of the Ir–Ir pairs at 5.85 Å, 2/3 at 6.10 Å and all at 6.28 Å", "energy_meV_per_magnetic_atom": -7.5}, {"order": "spins opposed in 2/3 of the Ir–Ir pairs at 5.85 Å, 2/3 at 6.10 Å and none at 6.28 Å", "energy_meV_per_magnetic_atom": -6.0}, {"order": "spins opposed in 1/3 of the Ir–Ir pairs at 5.85 Å, 2/3 at 6.10 Å and 1/3 at 6.28 Å", "energy_meV_per_magnetic_atom": -5.9}, {"order": "spins opposed in all of the Ir–Ir pairs at 5.85 Å, none at 6.10 Å and all at 6.28 Å", "energy_meV_per_magnetic_atom": -5.2}, {"order": "parallel spins", "energy_meV_per_magnetic_atom": 0}]}, "ground_state": {"method": "r²SCAN", "program": "The DFT code, and the DFT code for spin–orbit coupling, in r²SCAN's locally collinear form", "energy_above_hull_meV_per_atom": 0}, "notes_on_the_results": {"notes": ["By their coarse meshes of k-points, the list's energies can be several meV off.", "Spins are opposed in 2/3 of the Ir–Ir pairs at 5.85 Å and in 2/3 at 6.10 Å. The spins form alternating (012) layers, 4.3 Å apart.", "This is the lowest state found from eight collinear starts. The list's distances and energies, per Ir, are from rougher runs with fewer k-points, on the structure relaxed from parallel spins. With the full k-points, and relaxed only where that promised a gain, this state lies 7.6 meV per Ir below parallel spins. Relaxing this order promised next to no gain, so its structure is the one to which the parallel start relaxed. The list leaves out further states, from −3.5 up.", "Without a U, the gap in r²SCAN of a compound with moments on an open d shell can be several times too narrow.", "The two runs' gaps are 0.91 eV with the coupling and 0.98 eV without it, and the gap that is given adds that change to the ground state's own. With the coupling, single spins ended up to 48° from their starting order and axis, so its changes include that.", "With spin–orbit coupling, Ir's spin density can point many ways within each atom, and r²SCAN has no unique form for that. The run with it takes the locally collinear form, which follows the spin's direction at each point. The gap and Ir's spin can depend strongly on that choice, and on the code. The projected form, which is the DFT code's default and takes only the spin along one axis, tends to give narrower gaps, and the multicollinear form wider ones. None is known to be the most accurate.", "The integral of the spin density's size, whatever its direction, is 2.04 μB per formula unit with the coupling and 2.11 without it."]}}